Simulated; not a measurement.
{"formula": "GeNb3O6", "space_group": "P6_3/mcm", "property": "magnetic ground state among collinear orders", "method": {"name": "r²SCAN", "program": "dft", "known_error": "On oxides and halides that come out as metals without a U in our tests, it told rightly whether a magnet has a net moment or is an antiferromagnet in 25 of 44, and gave moments to 32 of 38 that have no magnetic order."}, "structure": {"cell": {"a": 5.083, "c": 11.855}, "sites": [["Ge", "2b", 0, 0, 0], ["Nb", "2a", 0, 0, 0.25], ["Nb", "4c", "1/3", "2/3", 0.25], ["O", "12k", 0.3281, 0, 0.1448]], "relaxed_in": "r²SCAN", "starting_structure": "a guess, made by putting other elements into a known structure and scaling its cell"}, "values": {"magnetic_order": "none", "kind_of_order_is_decided_in_this_method": true, "net_moment_μB_per_formula_unit": 0.0}, "ground_state": {"method": "r²SCAN", "program": "dft", "energy_above_hull_meV_per_atom": 294}, "notes_on_the_results": {"notes": ["No lower state came from starting with parallel or opposed spins."]}}